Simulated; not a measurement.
{"title": "Diffusion of Ir through NbSi₂, as an interstitial", "series": ["Guests in NbSi₂, between the sites", "Ir in silicides, between the sites"], "method": "Plane-wave PAW DFT in our DFT code, in a neutral periodic cell of the ideal crystal, of fixed size, at 0 K, with no zero-point energy or spin–orbit coupling. The learned potential PET-OMat-S 1.0 proposed starting structures, and gives none of the values. r²SCAN relaxed them with quicker settings: a 2×2×2 k-mesh, a smearing of 0.2 eV, coarser grids, larger cores for a host's late metals, and plane waves that fade out around 390 eV. r²SCAN's energies are single points at those structures, on a 5×5×5 mesh (interpolated from a coarser one) with that cutoff at 570 eV and a search for lower electronic and magnetic states, and are extrapolated from a smearing of 0.1 eV to none. PBEsol, RPBE and optB86b-vdW gave single points on the coarse mesh, with spin only where r²SCAN has moments and with those structures stretched to each one's own lattice, and take r²SCAN's correction for the mesh.", "search": "The potential found 7 forms and tried 27 paths between them. r²SCAN then made 11 relaxations, screened the saddles that could matter by single points, and made 5 climbing-image elastic bands, from bent starts. No saddle's vibrations were calculated. The search lets the guest push out a host atom that stays near, but adds no other defect to the ideal crystal. This is diffusion through the perfect lattice, while in a real film grain boundaries are often much faster.", "definitions": "The migration barrier is the highest saddle of the lowest path found on which the guest can travel without end, over the defect's lowest form. The highest saddle over the guest's own element is the solution energy plus the barrier. The guest comes from face-centred cubic Ir. A relaxation volume is by how much the defect would swell the crystal at a fixed shape (which the bulk modulus also assumes), and directions are on the conventional cell's three axes.", "known_errors": "Interstitials' barriers in compounds haven't been checked against measurements. In tests, a final mesh 1.6 times as dense moved 9 barriers by 0.01 eV on average (0.4% of their size, and 0.03 eV at most), and 21 vacancies' formation energies by 0.03 eV on average (1.4% of their size, and 0.13 eV at most). Cells of twice the size moved 14 barriers by 0.09 eV on average (3.0% of their size, and 0.39 eV at most), and 12 vacancies' formation energies by 0.07 eV on average (2.3% of their size, and 0.29 eV at most). VASP in our DFT code's place moved 7 barriers by 0.01 eV on average (0.3% of their size, and 0.02 eV at most), and 4 vacancies' formation energies by 0.01 eV on average (0.3% of their size, and 0.02 eV at most). The search can miss a lower path or form. Of 53 routes that a test searched again, twice as hard and with other potentials, 4 ended with a saddle or a resting form over 0.1 eV lower, and 2 with one that much higher, by up to 23% of the barrier. ", "host": {"name": "NbSi₂", "structure": "CrSi₂ type", "space_group": "P6_222 (180)", "r²SCAN lattice constants, Å": [4.795, 4.795, 6.582], "r²SCAN bulk modulus, GPa": 185, "supercell": "162 sites, at least 13.16 Å from their images", "formation energy, eV per atom": {"r²SCAN": -0.53, "PBEsol": -0.66, "RPBE": -0.53, "optB86b-vdW": -0.53}, "r²SCAN mean Bader charges, e": {"Nb": 0.9, "Si": -0.45}, "r²SCAN chemical potentials, in eV from the pure elements'": {"Nb-rich": {"Nb": 0.0, "Si": -0.8}, "Si-rich": {"Nb": -1.6, "Si": 0.0}}}, "values": {"migration barrier, eV": {"r²SCAN": 1.93, "PBEsol": 1.79, "RPBE": 1.8, "optB86b-vdW": 1.81}, "solution energy, eV": {"r²SCAN": 2.15, "PBEsol": 2.42, "RPBE": 2.14, "optB86b-vdW": 2.2}, "highest saddle over the guest's own element, eV": {"r²SCAN": 4.08, "PBEsol": 4.21, "RPBE": 3.93, "optB86b-vdW": 4.02}, "directions": "That barrier is for travel along [1 0 0] or any equivalent.", "migration barrier in all three dimensions, eV": {"r²SCAN": 2.26, "PBEsol": 2.22, "RPBE": 2.2, "optB86b-vdW": 2.24}, "agreement": "r²SCAN, PBEsol, RPBE and optB86b-vdW put the migration barrier from 1.79 to 1.93 eV, a spread of 7% of r²SCAN's value."}, "rates": {"about": "Each is log₁₀ of a rate in s⁻¹, as ν exp(−E/kT) with that functional's energy. ν is 2.9 THz, the frequency in a sine-shaped well of the limiting hop's r²SCAN height, length and mass. That leaves out the entropy and the number of equivalent hops, which can add two or more decades, and an error of 0.1 eV is 0.75 decades at 400 °C.", "one interstitial's passages over the highest saddle": {"100 °C": {"r²SCAN": -13.6, "PBEsol": -11.7, "RPBE": -11.8, "optB86b-vdW": -12.0}, "400 °C": {"r²SCAN": -2.0, "PBEsol": -0.9, "RPBE": -1.0, "optB86b-vdW": -1.1}, "800 °C": {"r²SCAN": 3.4, "PBEsol": 4.1, "RPBE": 4.0, "optB86b-vdW": 3.9}}}, "the lowest form, in r²SCAN": {"form": "The guest lies off the sites, 1.79 Å from the nearest.", "guest's nearest atoms' distances, Å": {"Si": [2.23, 2.23, 2.23, 2.23], "Nb": [2.75, 2.75, 2.75, 2.75]}, "guest's Bader charge, e": -3.12, "guest's Bader volume, Å³": 22.5, "guest's moment, μB": 0.0, "relaxation volume, Å³": 22.6, "atoms around the guest (x y z from it, Å)": "Si 1.57 0.83 -1.35; Si -1.57 -0.83 -1.35; Si -1.57 0.82 1.35; Si 1.57 -0.83 1.35; Nb -1.29 2.17 -1.10; Nb 1.29 -2.17 -1.10; Nb 1.28 2.17 1.10; Nb -1.28 -2.17 1.10; Nb 0.00 0.00 -3.24; Nb 0.00 0.00 3.25"}, "the highest saddle, in r²SCAN": {"on a hop in which": "the guest moves 2.4 Å", "guest's nearest atoms' distances, Å": {"Si": [2.23, 2.32, 2.45, 2.71, 2.74], "Nb": [2.59, 2.67]}, "guest's Bader charge, e": -1.92, "guest's Bader volume, Å³": 20.0, "guest's moment, μB": 0.0, "relaxation volume, Å³": 20.7, "atoms around the guest (x y z from it, Å)": "Si 1.39 -1.03 1.40; Si -1.21 0.36 -1.94; Si 0.24 2.38 0.49; Nb -2.29 1.11 0.47; Nb 1.55 -1.13 -1.86; Si 1.39 1.60 -1.69; Si -2.08 -1.75 0.39; Nb 2.68 1.02 0.48; Nb -0.93 -1.03 2.65; Nb 0.27 -3.13 0.42; Si -1.00 -2.47 -1.78; Si -0.93 1.69 2.64; Si 1.40 0.62 2.91"}, "path": {"about": "Energies here are r²SCAN's with the quicker settings, over form A, which is the lowest with the final ones. These hops can be repeated without end, and each round advances the guest by 4.79 Å along [1 0 0] on average.", "forms": {"A": {"energy, eV": 0.0, "form": "The guest lies off the sites, 1.79 Å from the nearest."}, "B": {"energy, eV": 0.33, "form": "The guest lies off the sites, 1.71 Å from the nearest."}}, "hops": [{"from": "A", "to": "B", "in which": "the guest moves 2.4 Å", "top, eV": 1.94}, {"from": "B", "to": "A", "in which": "the guest moves 2.4 Å", "top, eV": 1.94}]}, "run_times": ["r²SCAN relaxation of the perfect supercell, in our DFT code (162 atoms): 75 s on 16 vCPUs (AMD EPYC).", "r²SCAN single points at the full cutoff, on the fine mesh with a search for lower electronic states, and on the coarse mesh, in our DFT code, 4 runs (162 to 163 atoms): 45 to 48 s each on one H100.", "single points in PBEsol, RPBE, optB86b-vdW, in our DFT code, 2 runs (162 to 163 atoms): 13 to 25 s each on one H100.", "relaxations of a reference crystal or molecule in each functional, in our DFT code, 8 runs (1 to 9 atoms): 7 to 84 s each on 8 vCPUs (AMD EPYC, AMD EPYC 9755, Intel Xeon Platinum 8375C).", "a search for forms and paths with the learned potential PET-OMat-S 1.0, which only proposes structures (163 atoms): 844 s on 8 vCPUs (AMD EPYC).", "a stretch of the search for the lowest path, which is many r²SCAN relaxations and elastic bands, in our DFT code (163 atoms): 182 s on one H100."]}